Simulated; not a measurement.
{"formula": "TlP2", "space_group": "P2_1/c", "property": "orbital make-up of the electronic states", "method": {"name": "r²SCAN+rVV10, with Löwdin's projections of the states", "program": "our DFT code", "known_error": "In our tests on 61 crystals, our DFT code and VASP agreed within 0.05 eV on a centre and 1 point on a share nine times in ten, but another choice of orbitals often changes a share by 10 to 60% of itself, and typically moves a centre by 0.1 eV, or by 0.3 for an early metal's d and 0.7 for a metal's p."}, "notes": ["Our DFT code projects the states on free atoms' orbitals, made orthogonal by Löwdin's method, and our own script averages over energy, so counts and shares are approximate.", "A shell's centre is the mean energy of the middle 80% of its filled states, over all its element's atoms, and its marks are the means around their 10% and 90% points. Its count includes its share of the bonds, so a formally empty shell has one too.", "Energies are from the valence-band top, and states are counted down to −17 eV. A shell may have gaps between its marks, so its centre is a mean and needn't be a level. Weight in a distant band can pull a mark far out, and the centre too.", "The shares of the highest filled and the lowest empty state are means over any states that are degenerate with them. Those within 0.3 eV can differ, since a flatter band nearby can outweigh that state.", "The rest of the states lies in shells that aren't named, such as most elements' outer s, or in no orbital, as between the atoms.", "These states are calculated without spin–orbit coupling, which would split Tl 6p."], "caution": "The crystal's structure or ground state is in some doubt; see the notes after the results.", "structure": {"cell": {"a": 8.319, "b": 5.13, "c": 7.547, "beta": 109.22}, "sites": [["Tl", "4e", 0.1401, 0.0592, 0.3392], ["P", "4e", 0.3369, 0.7269, 0.1713], ["P", "4e", 0.4355, 0.0973, 0.8635]], "relaxed_in": "r²SCAN+rVV10", "starting_structure": "a guess, made by putting other elements into another crystal's structure, and relaxing or resizing it with learned potentials"}, "values": {"filled_shells": {"Tl 6s": {"electrons_per_atom": 1.7, "centre_eV": -5.28, "lower_mark_eV": -7.7, "upper_mark_eV": -1.4}, "Tl 6p": {"electrons_per_atom": 1.3, "centre_eV": -3.49, "lower_mark_eV": -10.4, "upper_mark_eV": -0.9}, "P 3p": {"electrons_per_atom": 3.4, "centre_eV": -4.33, "lower_mark_eV": -10.1, "upper_mark_eV": -1.2}}, "shares_within_0.3_eV_of_the_valence_band_top_percent": {"P 3p": 50, "Tl 6s": 24, "Tl 6p": 20, "the rest": 6}, "shares_within_0.3_eV_of_the_conduction_band_bottom_percent": {"Tl 6p": 41, "P 3p": 32, "Tl 6s": 6, "the rest": 21}, "shares_of_the_highest_filled_state_percent": {"P 3p": 55, "Tl 6s": 28, "Tl 6p": 11, "the rest": 6}, "shares_of_the_lowest_empty_state_percent": {"Tl 6p": 36, "P 3p": 32, "Tl 6s": 12, "the rest": 20}}, "ground_state": {"method": "r²SCAN+rVV10", "program": "our DFT code", "energy_above_hull_meV_per_atom": 7, "magnetic_order": "none"}, "notes_on_the_results": {"notes": ["The remaining notes are on the crystal's structure and ground state.", "The crystal's strongest bonds, judged by their lengths, formed layers before its relaxation, and now form a three-dimensional network.", "The crystal lies 7 meV per atom above another structure of this formula, one built by analogy with a form of AgP₂, in space group P2_1/c too, with much the same sites.", "In r²SCAN+rVV10, a gap as narrow as this crystal's is often half the real one, or less."]}, "run_times": {"this_property": ["Our DFT code, r²SCAN+rVV10 single point with density of states (12 atoms, 96 k-points, 616-point k-mesh for the density of states): 39 s on 16 vCPUs (Intel Xeon)."]}}